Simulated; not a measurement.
{"formula": "BaCu3Si", "space_group": "P4/nmm", "property": "plasma frequency and Fermi velocity", "method": {"name": "r²SCAN", "program": "The DFT code and BoltzTraP2 26.3.1", "known_error": "In our tests on 28 metals, its plasma frequencies missed the measured ones by 13% in the median and were mostly too high, most of all in the magnets Fe and FeSn, at 1.7 and 2.6 times the measured."}, "notes": ["BoltzTraP2 interpolated the bands from 120 irreducible k-points. The sums over the Fermi surface are at 300 K, without spin–orbit coupling. The plasma frequency is Drude's, unscreened. All electrons are taken to have one mean free path λ, which isn't calculated. Correlations that make electrons heavier are left out."], "structure": {"origin_choice": 2, "cell": {"a": 6.1, "c": 5.11}, "sites": [["Ba", "2a", 0.75, 0.25, 0], ["Cu", "2c", 0.25, 0.25, 0.2262], ["Cu", "4e", 0, 0, 0.5], ["Si", "2c", 0.25, 0.25, 0.7069]], "relaxed_in": "r²SCAN", "starting_structure": "a guess, made by putting other elements into a structure that a learned potential had relaxed, and scaling its cell"}, "values": {"plasma_frequency_eV": 4.42, "rms_fermi_velocity_1e5_m_per_s": 5.77, "resistivity_times_mean_free_path_1e-16_ohm_m2": 15.9, "lowest_plasma_frequency_eV": 3.44, "highest_plasma_frequency_eV": 5.92, "resistivity_times_mean_free_path_along_best_axis_1e-16_ohm_m2": 9.52, "resistivity_times_mean_free_path_along_worst_axis_1e-16_ohm_m2": 23.9}, "ground_state": {"method": "r²SCAN", "program": "dft", "energy_above_hull_meV_per_atom": 97, "magnetic_order": "none"}, "notes_on_the_results": {"notes": ["The plasma frequency is 3.44 eV in the ab plane and 5.92 along c, with a root mean square of 4.42. On their own k-mesh, these sums have 0.43 states per eV and atom at the Fermi level.", "The resistivity times λ is 23.9 × 10⁻¹⁶ Ω m² in the ab plane and 9.52 along c, with a harmonic mean of 15.9."]}, "run_times": {"this_property": ["r²SCAN single point with band energies (10 atoms, 250 k-points, bands at 54 k-points): 21 s on 4 vCPUs (AMD EPYC).", "r²SCAN single point with band energies, 2 runs (10 atoms, 250 k-points): 13 s (bands at 120 k-points) and 15 s (bands at 320 k-points) on 16 vCPUs (AMD EPYC).", "BoltzTraP2, band interpolation and Boltzmann transport, 2 runs (10 atoms, 5 bands): 5 s (54 irreducible k-points) and 5 s (120 irreducible k-points) on 4 vCPUs (AMD EPYC).", "Together these used 9.5 vCPU-minutes."]}}